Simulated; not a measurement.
{"series": "On Ru(0001) with an adatom, one Ru atom takes 2 Cl and then one PMe₃ after another", "what_changes": "their number", "about": "These values are gathered from the members' own records, and the series may have further members that aren't given here. A pair of members is compared in the methods that have both. The methods disagree on it if two put it in opposite orders, each by more than any stated margin, and it's otherwise too close to tell if one is within that margin. Signs are counted likewise. A percentage is null where the mean size is within the margin. Agreement between methods doesn't show that they're right.", "quantities": [{"quantity": "the energy to take up the last ligand, in eV", "methods_and_checks": ["A model of a step in thermal atomic layer etching. Materials and reagents are varied systematically, so this pair needn't be a known or workable etch. Each value is the energy of its equation's right side less the left, so a large positive one is a very unfavourable step. What isn't in square brackets is a gas. Each gas is the one written molecule, though some would condense or form dimers, as those of Al and Ga do strongly. Plane-wave PAW DFT, with no zero-point terms. Learned potentials proposed the structures, r²SCAN+rVV10 converged them, and any other method is a single point on those. RPBE has no dispersion term, so can put a state that dispersion binds, as it does a large adsorbed molecule, far too high. This sort of step hasn't been checked against measurements on surfaces."], "members": [{"member": "1", "note": "[Ru with 2 Cl] + PMe₃ → [Ru with 2 Cl and 1 PMe₃]. PMe₃ is trimethylphosphine. By a learned potential, the surface with 2 Cl and 1 PMe₃ on its Ru atom is metastable by about 0.8 eV. Its own record lists a doubt.", "r²SCAN+rVV10": -1.86, "rev-vdW-DF2": -1.64, "RPBE": -0.65}, {"member": "2", "note": "[Ru with 2 Cl and 1 PMe₃] + PMe₃ → [Ru with 2 Cl and 2 PMe₃]. PMe₃ is trimethylphosphine. By a learned potential, the surface with 2 Cl and 1 PMe₃ on its Ru atom is metastable by about 0.8 eV. Its own record lists a doubt.", "r²SCAN+rVV10": -2.01, "rev-vdW-DF2": -1.72, "RPBE": -0.52}], "agreement": {"margin": 0.03, "all methods but RPBE": {"on_each_member's_sign": {"agree": 2, "disagree": 0}, "on_each_pair's_order": {"agree": 1, "disagree": 0}}, "all methods": {"on_each_member's_sign": {"agree": 2, "disagree": 0}, "on_each_pair's_order": {"agree": 0, "disagree": 1}}, "rev-vdW-DF2 against r²SCAN+rVV10": {"on_each_member's_sign": {"agree": 2, "disagree": 0}, "on_each_pair's_order": {"agree": 1, "disagree": 0}, "mean_difference": 0.255, "mean_absolute_difference_as_percent_of_the_mean_size": 13.2, "mean_absolute_difference_in_changes_between_members_as_percent_of_their_mean_size": 46.7}, "RPBE against r²SCAN+rVV10": {"on_each_member's_sign": {"agree": 2, "disagree": 0}, "on_each_pair's_order": {"agree": 0, "disagree": 1}, "mean_difference": 1.35, "mean_absolute_difference_as_percent_of_the_mean_size": 69.8, "mean_absolute_difference_in_changes_between_members_as_percent_of_their_mean_size": 186.7}}}, {"quantity": "the energy for the atom to leave with its ligands, in eV", "methods_and_checks": ["A model of a step in thermal atomic layer etching. Materials and reagents are varied systematically, so this pair needn't be a known or workable etch. Each value is the energy of its equation's right side less the left, so a large positive one is a very unfavourable step. What isn't in square brackets is a gas. Each gas is the one written molecule, though some would condense or form dimers, as those of Al and Ga do strongly. Plane-wave PAW DFT, with no zero-point terms. Learned potentials proposed the structures, r²SCAN+rVV10 converged them, and any other method is a single point on those. RPBE has no dispersion term, so can put a state that dispersion binds, as it does a large adsorbed molecule, far too high. This sort of step hasn't been checked against measurements on surfaces."], "members": [{"member": "1", "note": "[Ru with 2 Cl and 1 PMe₃] → [flat surface] + RuCl₂(PMe₃). In r²SCAN+rVV10 another spin of RuCl₂(PMe₃) lies within 0.3 eV, which the other methods didn't calculate and may prefer. By a learned potential, the surface with 2 Cl and 1 PMe₃ on its Ru atom is metastable by about 0.8 eV. Its own record lists a doubt.", "r²SCAN+rVV10": 4.32, "rev-vdW-DF2": 4.29, "RPBE": 2.13}, {"member": "2", "note": "[Ru with 2 Cl and 2 PMe₃] → [flat surface] + RuCl₂(PMe₃)₂. By a learned potential, the surface with 2 Cl and 2 PMe₃ on its Ru atom is metastable by about 0.7 eV. Its own record lists a doubt.", "r²SCAN+rVV10": 3.99, "rev-vdW-DF2": 3.65, "RPBE": 1.01}], "agreement": {"margin": 0.03, "all methods but RPBE": {"on_each_member's_sign": {"agree": 2, "disagree": 0}, "on_each_pair's_order": {"agree": 1, "disagree": 0}}, "all methods": {"on_each_member's_sign": {"agree": 2, "disagree": 0}, "on_each_pair's_order": {"agree": 1, "disagree": 0}}, "rev-vdW-DF2 against r²SCAN+rVV10": {"on_each_member's_sign": {"agree": 2, "disagree": 0}, "on_each_pair's_order": {"agree": 1, "disagree": 0}, "mean_difference": -0.185, "mean_absolute_difference_as_percent_of_the_mean_size": 4.5, "mean_absolute_difference_in_changes_between_members_as_percent_of_their_mean_size": 93.9}, "RPBE against r²SCAN+rVV10": {"on_each_member's_sign": {"agree": 2, "disagree": 0}, "on_each_pair's_order": {"agree": 1, "disagree": 0}, "mean_difference": -2.59, "mean_absolute_difference_as_percent_of_the_mean_size": 62.2, "mean_absolute_difference_in_changes_between_members_as_percent_of_their_mean_size": 239.4}}}, {"quantity": "the energy of the whole removal from this site, in eV", "methods_and_checks": ["A model of a step in thermal atomic layer etching. Materials and reagents are varied systematically, so this pair needn't be a known or workable etch. Each value is the energy of its equation's right side less the left, so a large positive one is a very unfavourable step. What isn't in square brackets is a gas. Each gas is the one written molecule, though some would condense or form dimers, as those of Al and Ga do strongly. Plane-wave PAW DFT, with no zero-point terms. Learned potentials proposed the structures, r²SCAN+rVV10 converged them, and any other method is a single point on those. RPBE has no dispersion term, so can put a state that dispersion binds, as it does a large adsorbed molecule, far too high. This sort of step hasn't been checked against measurements on surfaces."], "members": [{"member": "1", "note": "[surface] + 2 HCl + PMe₃ → [flat surface] + RuCl₂(PMe₃) + H₂. In r²SCAN+rVV10 another spin of RuCl₂(PMe₃) lies within 0.3 eV, which the other methods didn't calculate and may prefer. Its own record lists a doubt.", "r²SCAN+rVV10": -0.91, "rev-vdW-DF2": -0.46, "RPBE": -0.67}, {"member": "2", "note": "[surface] + 2 HCl + 2 PMe₃ → [flat surface] + RuCl₂(PMe₃)₂ + H₂. Its own record lists a doubt.", "r²SCAN+rVV10": -3.26, "rev-vdW-DF2": -2.83, "RPBE": -2.31}], "agreement": {"margin": 0.03, "all methods but RPBE": {"on_each_member's_sign": {"agree": 2, "disagree": 0}, "on_each_pair's_order": {"agree": 1, "disagree": 0}}, "all methods": {"on_each_member's_sign": {"agree": 2, "disagree": 0}, "on_each_pair's_order": {"agree": 1, "disagree": 0}}, "rev-vdW-DF2 against r²SCAN+rVV10": {"on_each_member's_sign": {"agree": 2, "disagree": 0}, "on_each_pair's_order": {"agree": 1, "disagree": 0}, "mean_difference": 0.44, "mean_absolute_difference_as_percent_of_the_mean_size": 21.1, "mean_absolute_difference_in_changes_between_members_as_percent_of_their_mean_size": 0.9}, "RPBE against r²SCAN+rVV10": {"on_each_member's_sign": {"agree": 2, "disagree": 0}, "on_each_pair's_order": {"agree": 1, "disagree": 0}, "mean_difference": 0.595, "mean_absolute_difference_as_percent_of_the_mean_size": 28.5, "mean_absolute_difference_in_changes_between_members_as_percent_of_their_mean_size": 30.2}}}, {"quantity": "the energy of the whole removal from the bulk crystal, in eV", "methods_and_checks": ["A model of a step in thermal atomic layer etching. Materials and reagents are varied systematically, so this pair needn't be a known or workable etch. Each value is the energy of its equation's right side less the left, so a large positive one is a very unfavourable step. What isn't in square brackets is a gas. Each gas is the one written molecule, though some would condense or form dimers, as those of Al and Ga do strongly. Plane-wave PAW DFT, with no zero-point terms. Learned potentials proposed the structures, r²SCAN+rVV10 converged them, and any other method is a single point on those. RPBE has no dispersion term, so can put a state that dispersion binds, as it does a large adsorbed molecule, far too high. This sort of step hasn't been checked against measurements on surfaces."], "members": [{"member": "1", "note": "[Ru's share of the crystal] + 2 HCl + PMe₃ → RuCl₂(PMe₃) + H₂. In r²SCAN+rVV10 another spin of RuCl₂(PMe₃) lies within 0.3 eV, which the other methods didn't calculate and may prefer. Its own record lists a doubt.", "r²SCAN+rVV10": 0.82, "rev-vdW-DF2": 1.27, "RPBE": 0.92}, {"member": "2", "note": "[Ru's share of the crystal] + 2 HCl + 2 PMe₃ → RuCl₂(PMe₃)₂ + H₂. Its own record lists a doubt.", "r²SCAN+rVV10": -1.53, "rev-vdW-DF2": -1.1, "RPBE": -0.72}], "agreement": {"margin": 0.03, "all methods but RPBE": {"on_each_member's_sign": {"agree": 2, "disagree": 0}, "on_each_pair's_order": {"agree": 1, "disagree": 0}}, "all methods": {"on_each_member's_sign": {"agree": 2, "disagree": 0}, "on_each_pair's_order": {"agree": 1, "disagree": 0}}, "rev-vdW-DF2 against r²SCAN+rVV10": {"on_each_member's_sign": {"agree": 2, "disagree": 0}, "on_each_pair's_order": {"agree": 1, "disagree": 0}, "mean_difference": 0.44, "mean_absolute_difference_as_percent_of_the_mean_size": 37.4, "mean_absolute_difference_in_changes_between_members_as_percent_of_their_mean_size": 0.9}, "RPBE against r²SCAN+rVV10": {"on_each_member's_sign": {"agree": 2, "disagree": 0}, "on_each_pair's_order": {"agree": 1, "disagree": 0}, "mean_difference": 0.455, "mean_absolute_difference_as_percent_of_the_mean_size": 38.7, "mean_absolute_difference_in_changes_between_members_as_percent_of_their_mean_size": 30.2}}}]}